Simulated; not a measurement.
{"film": "amorphous In–Ga–Zn oxide (In:Ga:Zn = 5:1:6)", "defect": "an oxygen vacancy", "series": "Oxygen vacancies in amorphous In–Ga–Zn oxide (In:Ga:Zn = 5:1:6), from site to site", "method": "Plane-wave PAW DFT in our DFT code, at the one k-point (¼, ¼, ¼) and at the film's own fixed lattice. r²SCAN found the structures, with the middle of a smooth cutoff at 330 eV in the searches and then at 540 eV. HSE06, DD-PBE0 and HISS are single points at those structures, at 510 eV. DD-PBE0 has 1/ε∞ = 0.256 of exact exchange, by the film's calculated ε∞, and HISS is a double range-separated hybrid. An even number of electrons was relaxed without spin, and then tested for a lower magnetic state in r²SCAN, but in the hybrids only at saddles with a narrow gap. \"HSE06, relaxed\" is no single point, but has each structure converged again in HSE06. At each charge DFT relaxed starting structures about the site, and for a full shell that stayed there a learned potential proposed more. The lowest form at the site was taken, which needn't be the lowest in the cell. Where hops were searched, it then settled, step by step, into any lower minimum that it reaches with its electrons kept, either over less than 0.2 eV or, if that minimum is no hop away, by a way no higher than its lowest hop. Values are for the settled form unless they say otherwise. A vacancy lies at that O site of the perfect film which is left over when all O are matched to those by the least movement, so it can move while trapped electrons stay on some of the same metals. An ionised one often settles at another site, and its main level then includes that move. Annealing, which wasn't done, would let an ionised one find lower sites and the glass close up further about it, and so raise its levels. A hop moves an O or H by over 1.5 Å to another site, or changes what an H is bonded to. It keeps any trapped electrons at every minimum and saddle on its way, and in r²SCAN has a barrier back of at least 0.15 eV. Its barrier is r²SCAN's highest saddle over the start, with no zero-point energy or correction for images. Where it has several, those within 0.1 eV of that one were tested too, and some lower ones, as where its prefactor is large. Its rate adds the waiting time over any of them that lengthens the wait by a quarter or more in some method. An untested one may still be the slowest. A rate is along that one way, and counts no time in any minimum but the start. A hop's end may fall further. A single hop may be undone, so these aren't the activation energies of diffusion. Climbing-image nudged elastic bands (NEBs) ran towards the likeliest neighbouring minima. A saddle was sought at each hump, and any that converged was relaxed down both sides, until saddles, or NEBs with no hump, joined the two ends, or a few rounds had run. The lowest hops found are given, with each sort of end in turn. Rates are from harmonic transition-state theory with quantum modes and no thermal expansion, times Skodje and Truhlar's tunnelling factor for a parabolic barrier. A prefactor is one saddle's rate divided by exp(−barrier/kT), so it includes the zero-point energy, which the barrier leaves out. Every method's rate has r²SCAN's prefactor, in which any other mode within 15 cm⁻¹ of zero counts as 15. The modes are the whole cell's, at the lower cutoff. Structures and charges are r²SCAN's. In, Ga and Zn count as bonded to O within 2.65, 2.35 and 2.5 Å, and to H within 2.45, 2.2 and 2.25. A bond to O is broken or made if it passes that by 0.15 Å on both sides. Coordinates are in Å from the O, the vacant site, the H or the middle of two H.", "film's_making": "The film is modelled by 7 cubic, periodic and stoichiometric cells of 162 atoms, with no surface and no hydrogen of their own. A learned potential cooled each from a melt, at 10 K/ps from 1,900 to 700 K, at no pressure. 1 more of this film's cells was dropped for beginning to crystallise. r²SCAN relaxed the cells to zero pressure, though a cube keeps a shear stress of about 1 GPa, and aged them: it put a vacancy (neutral, and +2) or a proton at each O, or a hydride beside each metal atom, relaxed, undid that and relaxed again, and kept any form that was over 0.04 eV lower with no O–O or metal–metal bond. A wider search can still find lower ones. A sputtered or ALD film isn't made so, and its structure may differ.", "known_errors": "At 34 sites r²SCAN's search was repeated with twice the effort and another seed. Of their 50 lowest barriers, 37 stayed within 0.05 eV. The rest moved by a median of 24%, and three several-fold, mostly as the defect began in another form. At the full cutoff and with opposite finite differences, 12 hops' r²SCAN prefactors moved by 0.08 of a decade (root mean square; 20%), but the harmonic approximation itself wasn't tested. Converged again in cells eight times as large, in r²SCAN at the lower cutoff, 61 barriers moved by 0.10 eV (root mean square; 12% of their mean), and most where the defect rearranges the film widely. Nine more had saddles whose filled level lay over r²SCAN's conduction edge or within 0.3 eV of it, and at least four of those ionised. Even with their electrons kept at the defect, the nine fell by 25% on average (17% in HSE06 at those structures), and two by over 75%. At the same structures, 31 r²SCAN barriers differed in VASP by 0.05 eV (root mean square; 6%). Against the RPA at the same structures, 36 barriers of defects with H were on average 12% lower in r²SCAN, and 7 to 8% in HSE06 and DD-PBE0, while HISS's scattered by 12%. For 24 of bare vacancies, the root mean square difference was 5% in HSE06 and DD-PBE0, 10% in r²SCAN and 14% in HISS. ", "lab_check": "We found no measured barrier or rate that is known to be this defect's, so these values are unchecked. Models of films' anneals and transistors' drift that were built on like calculations have missed their tests against measurements.", "cell": {"atoms": "In30 Ga6 Zn36 O90", "side_Å": 12.76, "film's_density_g/cm³": 6.14}, "site": "cell 2, site 145 (In3), an O that was chosen at random, apart from its cell's others", "charges": [{"charge": "+2", "start": {"vacant_O_site_in_the_perfect_film": {"its_metals_(and_how_many_O_each_has)": "In at 2.14 Å (6 O), In at 2.20 Å (5 O), In at 2.21 Å (6 O)", "Bader_charge_e": -1.31, "electron's_potential_energy_over_the_mean_at_O_eV": 0.41}}, "search": "11 relaxations at neighbouring places, 21 NEBs and 27 saddles", "hops": [{"hop": "the vacancy moves", "saddles_on_the_way": 2, "at_the_highest": "a rearrangement on the way", "film's_change": {"furthest_move": "Zn by 1.55 Å", "move_over_0.5_Å": "3 Zn, 4 O and 2 In", "bonds_broken": "1 In–O and 3 Zn–O", "bonds_made": "2 In–O and 3 Zn–O"}, "saddle": {"its_unstable_mode_moves_most": "O", "moving_O's_metals": "In at 2.00 Å (5 O), In at 2.04 Å (6 O)", "atoms_within_3.5_Å_of_the_moving_O_xyz": "O 0.00 0.00 0.00; In -1.95 0.27 0.32; In 1.76 0.70 -0.77; O -1.64 -1.27 1.89; O 2.49 -1.39 -0.47; In 0.27 -1.50 2.71; O -2.12 2.33 -0.45; Ga 1.45 -2.87 -0.18; Zn -0.96 0.38 -3.06; O 0.70 1.12 -3.00; O 0.47 -3.02 1.31; O 1.52 2.85 -0.89", "imaginary_wavenumber_cm⁻¹": 102}, "end": {"metals_about_the_emptied_site": "In2Zn"}, "end_over_the_start_eV": {"r²SCAN": 0.08, "HSE06": 0.26, "DD-PBE0": 0.26, "HISS": 0.5, "HSE06, relaxed": 0.27}, "barrier_eV": {"r²SCAN": 0.68, "HSE06": 0.76, "DD-PBE0": 0.76, "HISS": 0.83, "HSE06, relaxed": 0.74}, "barrier's_range_across_methods": {"eV": 0.15, "percent_of_their_mean": 19}, "zero-point_change_eV": -0.02, "rates": {"100 °C": {"prefactor_THz": 29.0, "log10_of_the_rate_per_second": {"r²SCAN": 4.2, "HSE06": 3.2, "DD-PBE0": 3.2, "HISS": 2.3, "HSE06, relaxed": 3.4}, "range_in_decades": 2.0}, "250 °C": {"prefactor_THz": 29.0, "log10_of_the_rate_per_second": {"r²SCAN": 6.9, "HSE06": 6.2, "DD-PBE0": 6.1, "HISS": 5.5, "HSE06, relaxed": 6.3}, "range_in_decades": 1.4}, "400 °C": {"prefactor_THz": 29.0, "log10_of_the_rate_per_second": {"r²SCAN": 8.4, "HSE06": 7.8, "DD-PBE0": 7.8, "HISS": 7.3, "HSE06, relaxed": 7.9}, "range_in_decades": 1.1}}}, {"hop": "the vacancy moves", "saddles_on_the_way": 2, "at_the_highest": "a rearrangement on the way", "film's_change": {"furthest_move": "O by 1.98 Å", "move_over_0.5_Å": "6 O and 2 In", "bonds_broken": "4 In–O, 1 Ga–O and 2 Zn–O", "bonds_made": "6 In–O and 1 Zn–O"}, "saddle": {"its_unstable_mode_moves_most": "In", "moving_O's_metals": "Ga at 1.88 Å (4 O), Zn at 2.07 Å (4 O), In at 2.23 Å (5 O)", "atoms_within_3.5_Å_of_the_moving_O_xyz": "O 0.00 0.00 0.00; Ga -0.43 -0.01 -1.83; Zn 0.76 1.89 0.39; In 0.64 -2.14 0.05; O -2.04 0.90 -1.73; In -2.45 0.75 1.23; O -0.46 -1.73 -2.45; O 2.64 1.55 0.58; O 0.25 2.87 -1.21; O -1.35 -2.84 0.09; O 2.33 -1.83 1.39; O 0.72 0.51 -3.18; Zn 3.34 -0.30 0.61; Zn -1.69 2.73 -1.16; O -3.41 -0.66 0.23", "imaginary_wavenumber_cm⁻¹": 96}, "end": {"metals_about_the_emptied_site": "In2Zn"}, "end_over_the_start_eV": {"r²SCAN": 0.38, "HSE06": 0.51, "DD-PBE0": 0.51, "HISS": 0.66, "HSE06, relaxed": 0.52}, "barrier_eV": {"r²SCAN": 0.71, "HSE06": 0.83, "DD-PBE0": 0.84, "HISS": 1.09, "HSE06, relaxed": 0.84}, "barrier's_range_across_methods": {"eV": 0.38, "percent_of_their_mean": 44}, "zero-point_change_eV": -0.07, "other_saddles_that_slow_it": [{"over_r²SCAN's_highest_eV": {"r²SCAN": -0.02, "HSE06": 0.05, "DD-PBE0": 0.05, "HISS": 0.04}, "imaginary_wavenumber_cm⁻¹": 101, "zero-point_change_eV": -0.07, "prefactor_THz": {"100 °C": 71.0, "250 °C": 55.0, "400 °C": 49.0}}], "rates": {"100 °C": {"prefactor_THz": 69.0, "log10_of_the_rate_per_second": {"r²SCAN": 4.0, "HSE06": 1.9, "DD-PBE0": 1.8, "HISS": -1.6, "HSE06, relaxed": 1.8}, "range_in_decades": 5.6}, "250 °C": {"prefactor_THz": 52.0, "log10_of_the_rate_per_second": {"r²SCAN": 6.6, "HSE06": 5.1, "DD-PBE0": 5.0, "HISS": 2.6, "HSE06, relaxed": 5.0}, "range_in_decades": 4.0}, "400 °C": {"prefactor_THz": 47.0, "log10_of_the_rate_per_second": {"r²SCAN": 8.1, "HSE06": 6.9, "DD-PBE0": 6.9, "HISS": 5.0, "HSE06, relaxed": 6.9}, "range_in_decades": 3.1}}, "notes": ["Its rates count the other saddle given too, while the barrier and the prefactor beside them are those of r²SCAN's highest alone. A height over it is from single points at both saddles, as the search left them, with spin tested only at a narrow gap. Relaxed HSE06 takes HSE06's."]}, {"hop": "the vacancy moves", "saddles_on_the_way": 3, "at_the_highest": "a rearrangement on the way", "film's_change": {"furthest_move": "O by 2.18 Å", "move_over_0.5_Å": "9 O, 3 In and 1 Zn", "bonds_broken": "2 In–O and 4 Zn–O", "bonds_made": "4 In–O and 6 Zn–O"}, "saddle": {"its_unstable_mode_moves_most": "O", "moving_O's_metals": "Zn at 2.07 Å (4 O), In at 2.11 Å (5 O), In at 2.13 Å (5 O)", "atoms_within_3.5_Å_of_the_moving_O_xyz": "O 0.00 0.00 0.00; Zn -1.93 -0.65 0.37; In 1.55 -1.26 0.69; In -0.72 0.68 -1.88; O 1.22 0.23 2.33; O -2.38 1.04 -0.58; In 1.00 2.16 1.30; O 1.48 -2.43 -1.01; O 1.11 0.52 -2.85; O -0.99 2.24 2.01; Zn -0.33 -2.97 -1.15; In -0.78 0.33 3.15; O -2.34 -2.28 -0.61; O -2.58 -0.49 2.22"}, "end": {"metals_about_the_emptied_site": "In2Zn2"}, "end_over_the_start_eV": {"r²SCAN": 0.49, "HSE06": 0.69, "DD-PBE0": 0.7, "HISS": 0.99, "HSE06, relaxed": 0.66}, "barrier_eV": {"r²SCAN": 0.73, "HSE06": 0.89, "DD-PBE0": 0.9, "HISS": 1.17, "HSE06, relaxed": 0.87}, "barrier's_range_across_methods": {"eV": 0.44, "percent_of_their_mean": 48}, "notes": ["It has no rates, as the start or the saddle has another imaginary mode, or the saddle none."]}]}, {"charge": "0", "start": {"vacant_O_site_in_the_perfect_film": {"its_metals_(and_how_many_O_each_has)": "In at 2.14 Å (6 O), In at 2.20 Å (5 O), In at 2.21 Å (6 O)", "Bader_charge_e": -1.31, "electron's_potential_energy_over_the_mean_at_O_eV": 0.41}, "trapped_electrons": {"of_the_highest_filled_level": "In with 3 O has 26% (and gains 0.87 e), In with 5 O has 8% (and gains 0.21 e)", "closest_of_those_metals": "In–In at 2.93 Å, against 3.88 in the perfect film"}}, "search": "12 relaxations at neighbouring places, 17 NEBs and 20 saddles", "ionising": "It can give electrons to the conduction band. In r²SCAN the lowest such way found has its top 0.21 eV over the start. That is only an upper bound, and has no rate, since the band lies well over its true edge at this k-point.", "hops": "None with a converged saddle and its electrons trapped all the way was found within about 3.5 eV, which doesn't show that there is none."}], "note_on_the_runs": "A run of rough relaxations has up to four, with the time of all and the steps of the longest.", "run_times": ["rough r²SCAN relaxations of a search, in our DFT code, 6 runs (161 atoms): 292 to 1,076 s each on 8 vCPUs (AMD EPYC, Intel Xeon).", "rough r²SCAN bands, with their saddles and descents, in our DFT code, 38 runs (161 atoms): 132 to 1,556 s each on 8 vCPUs (AMD EPYC).", "r²SCAN saddle search and single point, in our DFT code, 4 runs (161 atoms): 279 to 482 s each on 8 vCPUs (AMD EPYC).", "single points in HSE06, DD-PBE0, HISS, with the search for lower states, in our DFT code, 6 runs (161 atoms): 35 to 42 s each on one H200.", "HSE06 saddle search and single point, in our DFT code, 3 runs (161 atoms): 30 to 38 s each on one H200.", "r²SCAN relaxation and single point, in our DFT code, 3 runs (161 atoms): 213 to 280 s each on 8 vCPUs (AMD EPYC).", "HSE06 relaxation and single point, in our DFT code, 3 runs (161 atoms): 19 to 25 s each on one H200.", "the whole cell's rough r²SCAN force constants, by finite differences, in our DFT code, 4 runs (161 atoms): 172 to 195 s each on one H200.", "the whole cell's rough r²SCAN force constants, by finite differences, in our DFT code (161 atoms): 180 s on one H100.", "single points in r²SCAN, HSE06, DD-PBE0, HISS, with the search for lower states, in our DFT code, 2 runs (161 atoms): 41 to 60 s each on one H100."]}